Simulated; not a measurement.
{"material": "Pnma LaBO₃(101) on P4/nmm BiOF(001)", "family": "junctions of semiconductors and insulators", "design": {"substrate": "BiOF", "film": "LaBO3", "fit": 1}, "method": "One abrupt interface between two stoichiometric slabs in vacuum, at 0 K, with the film strained to the substrate. Indices are on the axes of each space group's standard setting. Each crystal was relaxed beforehand in r²SCAN+rVV10 in VASP. The learned potential PET-MAD ranked its faces and endings, and with D3 chose the arrangement, and but for magnetic metals and some other magnets set the film's thinning and inner displacements and each slab's far face, which DFT holds as they are. r²SCAN+rVV10 in our DFT code (PAW, 480 eV, dipole correction) relaxed up to 6 Å on each side of the interface, and the same atoms of each slab alone, for up to three pairs of endings. The values are those of the pair with the highest work of separation less the cost of its two cuts, which is the potential's less what the bare slabs gain in DFT. Band edges are those of the unstrained bulk crystals in HSE06, plus any spin–orbit shift, lined up by the atoms' potentials in each slab's middle, and followed to the interface along any field there. The spin–orbit shifts of BiOF are HSE06's own, on that build. They're how far the whole zone's edges move, against the mean potential, when the coupling is turned on. The spin–orbit shifts of LaBO₃ are from r²SCAN in VASP.", "check_against_measurements": {"summary": "The valence offsets were compared with published measurements on 103 pairs, whatever face was measured, and the conduction offsets on 40, many of them derived from measured gaps. They were 0.91 and 0.93 eV off (root mean square). Half of the valence offsets were within 0.38 eV, but 19 missed by over 1 eV, and the worst by 3.9 eV. Sorted afterwards, those with a face that is said to be made neutral by a partly filled plane, or with a warning of a field, did no better than predicting no change, and those with a gap of over 6 eV were about 1.2 eV off. The work and the dipole are unchecked. About a fifth of the library was added after this comparison: most of its magnets, ordered alloys and semimetals, every crystal of over 24 atoms, and those with Pr, Nd or a noble gas.", "properties": {"valence offset": {"bar": "missed, with a mean error in a change of 0.92 eV, against a bar of 0.35 and 1.76 for predicting no change", "least_change_taken_as_resolved": "0.95 eV"}, "conduction offset": {"bar": "missed, with a mean error in a change of 0.70 eV, against a bar of 0.35 and 1.42 for predicting no change", "least_change_taken_as_resolved": "0.95 eV"}}}, "warnings": ["Nothing tests how far the two crystals would react in time, or whether this interface could be grown. Other faces, endings or oxygen contents can give very different values."], "caution": "Some of these results are doubtful; see the notes after them.", "substrate": {"formula": "BiOF", "space_group": "P4/nmm", "lattice_lengths_A": [3.729, 3.729, 6.179], "face": "(001)", "cells_in_the_ending": 1, "outer_planes_before_relaxing": "F, Bi at 0.8 Å, O₂ at 2.1 Å", "on_the_relaxed_bare_face": "each element's outermost atom lies at a depth of 0.0 Å for F, 0.8 Å for Bi and 2.1 Å for O", "hse06_gap_eV": 4.09, "r2scan_rvv10_gap_without_spin_orbit_coupling_eV": 3.78, "spin_orbit_coupling_included": true, "bare_ionisation_energy_eV": 7.45, "bare_electron_affinity_eV": 3.36}, "film": {"formula": "LaBO3", "space_group": "Pnma", "lattice_lengths_A": [5.806, 5.108, 8.235], "face": "(101)", "cells_in_the_ending": 1, "outer_planes_before_relaxing": "O₂, LaB at 0.4 Å, LaO₂ at 0.9 Å, BO at 1.2 Å", "on_the_relaxed_bare_face": "each element's outermost atom lies at a depth of 0.0 Å for O, 0.3 Å for B and 0.4 Å for La", "note": "The lattice lengths are the unstrained crystal's, and the bare levels the strained film's.", "hse06_gap_eV": 6.73, "r2scan_rvv10_gap_without_spin_orbit_coupling_eV": 5.33, "spin_orbit_coupling_included": true, "bare_ionisation_energy_eV": 6.65, "bare_electron_affinity_eV": -0.09}, "fit": "1 cell of LaBO₃(101) on 4 of BiOF(001), with [010] along [110], in 55.6 Å² and 152 atoms; the film is strained by +4.7% and +3.2% in the plane and −2.8% along its normal", "values": {"valence_offset_eV": 0.68, "conduction_offset_eV": 3.33, "work_of_separation_J_per_m2": 0.65, "shortest_distance_across_A": 2.45, "interface_dipole_eV": -0.12, "alignment": "staggered (type II), with the lower conduction edge in BiOF and the higher valence edge in LaBO₃"}, "standard_errors": {}, "definitions": {"valence_offset_eV": "The film's valence edge less the substrate's.", "conduction_offset_eV": "The film's conduction edge less the substrate's.", "work_of_separation_J_per_m2": "The energy to part the interface into two relaxed slabs, with the film still strained.", "shortest_distance_across_A": "The shortest distance between an atom of the substrate and one of the film.", "interface_dipole_eV": "How far joining raises the film's levels against the substrate's, from where a common vacuum level puts them."}, "search": ["the learned potential PET-MAD, with D3's dispersion, relaxed 32 placings, and has a work of separation of 0.72 J/m² for this one", "BiOF ends, before relaxing and in one cell of its face, in F, Bi at 0.8 Å, O₂ at 2.1 Å", "LaBO₃ ends, before relaxing and in one cell of its face, in O₂, LaB at 0.4 Å, LaO₂ at 0.9 Å, BO at 1.2 Å"], "other_endings": [], "bonding": "shortest distance across 2.45 Å (B–F, the film's atom first); contacts within 1.17 times their covalent radii and 0.7 Å of both atoms' shortest: La–F 5.4 per nm² at 2.54–2.76 Å", "structure": {"cell_A": [[3.729, 3.729, 0.0], [-7.458, 7.458, 0.0], [0.0, 0.0, 50.4]], "symbols": "F Bi O O Bi F F Bi O O Bi F F Bi O O Bi F F Bi O O Bi F F Bi O O Bi F F Bi O O Bi F F Bi O O Bi F F Bi O O Bi F F Bi O O Bi F F Bi O O Bi F F Bi O O Bi F F Bi O O Bi F O O La B O O La O B O O B O La O O B La O O O O La B O O La O B O O B O La O O B La O O O O La B O O La O B O O B O La O O B La O O O O La B O O La O B O O B O La O O B La O O", "substrate_atoms": 72, "positions_from_the_learned_potential_A": [[-1.73, 3.9, 7.28], [-3.83, 5.47, 8.1], [-0.02, 7.44, 9.41], [-1.88, 5.58, 9.41], [-1.91, 3.67, 10.7], [-3.68, 5.67, 11.57], [-1.86, 3.73, 13.45], [-3.73, 5.59, 14.3], [-3.73, 3.73, 15.6], [-1.86, 5.59, 15.6], [-1.86, 3.73, 16.9], [-3.73, 5.59, 17.75], [-2.0, 3.65, 19.71], [-3.67, 5.5, 20.51], [-3.69, 3.72, 21.85], [-1.84, 5.56, 21.9], [-1.73, 3.65, 23.26], [-3.87, 6.36, 24.09], [-1.73, 7.63, 7.28], [-3.83, 9.2, 8.1], [-3.74, 7.44, 9.41], [-1.88, 9.3, 9.41], [-1.91, 7.4, 10.7], [-3.68, 9.4, 11.57], [-1.86, 7.46, 13.45], [-3.73, 9.32, 14.3], [-3.73, 7.46, 15.6], [-5.59, 5.59, 15.6], [-1.86, 7.46, 16.9], [-3.73, 9.32, 17.75], [-1.65, 7.48, 19.71], [-3.79, 9.33, 20.44], [-3.71, 7.5, 21.72], [-5.53, 5.65, 21.77], [-1.87, 7.48, 23.0], [-3.47, 9.19, 23.97], [-5.46, 7.63, 7.28], [-0.1, 1.75, 8.1], [-3.74, 11.16, 9.41], [1.84, 1.85, 9.41], [-5.64, 7.4, 10.7], [0.05, 1.94, 11.57], [-5.59, 7.46, 13.45], [0.0, 1.86, 14.3], [0.0, 0.0, 15.6], [1.86, 1.86, 15.6], [-5.59, 7.46, 16.9], [0.0, 1.86, 17.75], [-5.59, 7.75, 19.62], [0.04, 1.9, 20.48], [-0.01, 0.01, 21.75], [1.88, 1.88, 21.77], [-5.6, 7.47, 23.05], [-0.33, 1.91, 24.0], [2.0, 3.9, 7.28], [-0.1, 5.47, 8.1], [-0.02, 3.71, 9.41], [1.84, 5.58, 9.41], [1.82, 3.67, 10.7], [0.05, 5.67, 11.57], [1.86, 3.73, 13.45], [0.0, 5.59, 14.3], [0.0, 3.73, 15.6], [1.86, 5.59, 15.6], [1.86, 3.73, 16.9], [0.0, 5.59, 17.75], [1.76, 3.57, 19.67], [0.02, 5.62, 20.55], [-0.0, 3.69, 21.88], [1.82, 5.55, 21.87], [1.93, 3.75, 23.11], [0.15, 4.97, 24.25], [-3.12, 9.86, 43.12], [-4.89, 8.12, 43.12], [-4.34, 5.6, 42.72], [-3.64, 8.62, 42.83], [0.12, 6.93, 42.39], [-1.94, 4.85, 42.41], [0.35, 0.88, 42.12], [-2.78, 7.74, 42.14], [-2.28, 3.53, 42.24], [1.63, 3.35, 41.53], [-1.36, 2.6, 41.77], [2.38, 2.59, 40.68], [-4.47, 5.71, 40.49], [-0.09, 5.07, 40.84], [-3.81, 10.46, 40.29], [-5.51, 8.78, 40.28], [-3.59, 4.83, 39.85], [-2.92, 7.9, 39.75], [-0.32, 7.33, 39.47], [-2.35, 5.28, 39.49], [1.69, 4.97, 38.68], [-0.01, 3.27, 38.66], [0.52, 0.72, 38.33], [1.23, 3.74, 38.26], [-2.31, 9.32, 37.85], [-4.32, 7.27, 37.87], [-2.31, 3.55, 37.58], [2.07, 2.91, 37.56], [-4.76, 6.0, 37.5], [-0.89, 5.86, 36.84], [-3.97, 5.22, 36.7], [-0.11, 5.07, 36.04], [0.53, 0.72, 35.98], [-2.55, 7.52, 35.96], [1.18, 5.47, 35.69], [-0.55, 3.81, 35.67], [-6.09, 7.34, 35.28], [2.03, 2.95, 35.18], [-2.83, 9.84, 34.86], [-4.84, 7.78, 34.89], [-0.78, 7.45, 34.06], [-2.5, 5.78, 34.03], [-1.91, 3.14, 33.74], [-1.25, 6.21, 33.64], [2.67, 4.34, 33.24], [0.66, 2.28, 33.26], [-4.79, 6.03, 32.96], [-0.41, 5.38, 32.94], [0.23, 1.02, 32.89], [-3.37, 8.34, 32.23], [-6.44, 7.7, 32.08], [-2.58, 7.55, 31.42], [-1.95, 3.19, 31.37], [2.43, 2.54, 31.35], [-1.3, 7.95, 31.08], [-3.02, 6.29, 31.05], [-1.11, 2.36, 30.64], [-0.41, 5.41, 30.56], [2.15, 4.85, 30.22], [0.13, 2.81, 30.26], [-3.25, 9.97, 29.52], [-5.0, 8.34, 29.39], [-4.42, 5.64, 29.16], [-3.72, 8.75, 29.08], [0.18, 6.88, 28.6], [-1.77, 4.75, 28.63], [0.19, 1.03, 28.12], [-2.85, 7.86, 28.46], [-2.25, 3.51, 28.23], [1.47, 3.43, 27.23], [-1.53, 2.69, 27.41], [2.38, 2.51, 26.74], [-4.36, 5.77, 26.81], [-0.16, 5.17, 26.75], [-3.74, 10.27, 26.69], [-5.47, 8.68, 26.44], [-3.64, 4.84, 26.05], [-3.12, 7.91, 26.16], [-0.59, 7.43, 25.65], [-2.33, 5.11, 25.76]], "relaxed_positions_A": [[-1.73, 3.9, 7.28], [-3.83, 5.47, 8.1], [-0.02, 7.44, 9.41], [-1.88, 5.58, 9.41], [-1.91, 3.67, 10.7], [-3.68, 5.67, 11.57], [-1.86, 3.73, 13.45], [-3.73, 5.59, 14.3], [-3.73, 3.73, 15.6], [-1.86, 5.59, 15.6], [-1.86, 3.73, 16.9], [-3.73, 5.59, 17.75], [-1.95, 3.64, 19.67], [-3.68, 5.54, 20.51], [-3.7, 3.73, 21.84], [-1.84, 5.57, 21.91], [-1.75, 3.69, 23.26], [-3.9, 6.3, 24.02], [-1.73, 7.63, 7.28], [-3.83, 9.2, 8.1], [-3.74, 7.44, 9.41], [-1.88, 9.3, 9.41], [-1.91, 7.4, 10.7], [-3.68, 9.4, 11.57], [-1.86, 7.46, 13.45], [-3.73, 9.32, 14.3], [-3.73, 7.46, 15.6], [-5.59, 5.59, 15.6], [-1.86, 7.46, 16.9], [-3.73, 9.32, 17.75], [-1.72, 7.53, 19.63], [-3.74, 9.33, 20.44], [-3.7, 7.51, 21.71], [-5.54, 5.66, 21.75], [-1.86, 7.49, 23.0], [-3.56, 9.18, 23.92], [-5.46, 7.63, 7.28], [-0.1, 1.75, 8.1], [-3.74, 11.16, 9.41], [1.84, 1.85, 9.41], [-5.64, 7.4, 10.7], [0.05, 1.94, 11.57], [-5.59, 7.46, 13.45], [0.0, 1.86, 14.3], [0.0, 0.0, 15.6], [1.86, 1.86, 15.6], [-5.59, 7.46, 16.9], [0.0, 1.86, 17.75], [-5.56, 7.61, 19.57], [0.01, 1.9, 20.49], [-0.01, 0.01, 21.74], [1.88, 1.89, 21.73], [-5.59, 7.5, 23.04], [-0.3, 1.9, 23.95], [2.0, 3.9, 7.28], [-0.1, 5.47, 8.1], [-0.02, 3.71, 9.41], [1.84, 5.58, 9.41], [1.82, 3.67, 10.7], [0.05, 5.67, 11.57], [1.86, 3.73, 13.45], [0.0, 5.59, 14.3], [0.0, 3.73, 15.6], [1.86, 5.59, 15.6], [1.86, 3.73, 16.9], [0.0, 5.59, 17.75], [1.74, 3.72, 19.62], [0.04, 5.6, 20.55], [-0.01, 3.7, 21.85], [1.83, 5.54, 21.84], [1.93, 3.73, 23.09], [0.15, 4.98, 24.21], [-3.12, 9.85, 43.08], [-4.88, 8.1, 43.07], [-4.33, 5.58, 42.68], [-3.63, 8.6, 42.79], [0.13, 6.91, 42.34], [-1.93, 4.83, 42.36], [0.36, 0.87, 42.08], [-2.77, 7.73, 42.1], [-2.27, 3.51, 42.2], [1.63, 3.33, 41.48], [-1.36, 2.58, 41.72], [2.38, 2.58, 40.64], [-4.46, 5.7, 40.45], [-0.08, 5.05, 40.8], [-3.8, 10.45, 40.25], [-5.5, 8.77, 40.24], [-3.58, 4.82, 39.81], [-2.91, 7.89, 39.71], [-0.32, 7.31, 39.43], [-2.34, 5.26, 39.45], [1.7, 4.96, 38.64], [-0.0, 3.26, 38.62], [0.52, 0.7, 38.29], [1.24, 3.72, 38.22], [-2.3, 9.31, 37.81], [-4.32, 7.25, 37.83], [-2.31, 3.54, 37.54], [2.08, 2.89, 37.51], [-4.75, 5.99, 37.46], [-0.88, 5.84, 36.8], [-3.96, 5.21, 36.65], [-0.1, 5.06, 36.0], [0.53, 0.7, 35.94], [-2.54, 7.51, 35.92], [1.18, 5.46, 35.65], [-0.54, 3.8, 35.62], [-6.09, 7.33, 35.24], [2.03, 2.93, 35.14], [-2.82, 9.82, 34.82], [-4.83, 7.76, 34.85], [-0.78, 7.43, 34.02], [-2.49, 5.76, 33.99], [-1.9, 3.13, 33.7], [-1.24, 6.2, 33.6], [2.68, 4.33, 33.19], [0.67, 2.27, 33.22], [-4.78, 6.01, 32.92], [-0.4, 5.37, 32.9], [0.23, 1.01, 32.84], [-3.36, 8.32, 32.19], [-6.44, 7.68, 32.04], [-2.58, 7.54, 31.38], [-1.94, 3.18, 31.32], [2.44, 2.52, 31.31], [-1.29, 7.93, 31.03], [-3.02, 6.27, 31.01], [-1.11, 2.35, 30.59], [-0.41, 5.39, 30.54], [2.15, 4.84, 30.17], [0.13, 2.8, 30.2], [-3.25, 9.96, 29.46], [-5.0, 8.33, 29.32], [-4.4, 5.61, 29.12], [-3.72, 8.74, 29.03], [0.18, 6.86, 28.55], [-1.79, 4.74, 28.58], [0.18, 1.02, 28.08], [-2.84, 7.86, 28.41], [-2.26, 3.5, 28.19], [1.46, 3.43, 27.14], [-1.53, 2.68, 27.36], [2.36, 2.51, 26.66], [-4.32, 5.76, 26.73], [-0.17, 5.15, 26.72], [-3.75, 10.26, 26.62], [-5.49, 8.68, 26.35], [-3.64, 4.82, 25.95], [-3.14, 7.92, 26.13], [-0.61, 7.42, 25.56], [-2.32, 5.05, 25.63]], "largest_force_eV_per_A": 0.141}, "notes_on_the_results": {"warnings": ["In the slab of LaBO₃, the elements' potentials have shifted from the bulk's by amounts that differ by 0.38 eV, and their mean places its edges.", "The comparison with measurements had no search of the whole zone, and took every spin–orbit shift from r²SCAN, so it doesn't test how the edges of BiOF are found here."]}, "run_times": ["structure search with the learned potential PET-MAD and D3 (152 atoms): 419 s on 16 vCPUs (AMD EPYC).", "r²SCAN+rVV10 potentials and edges of a bulk crystal in our DFT code, 2 runs (6 to 20 atoms): 4 to 9 s each on 16 vCPUs (AMD EPYC).", "HSE06 band edges of a bulk crystal in our DFT code, 2 runs (6 to 20 atoms): 6 to 14 s each on 16 vCPUs (AMD EPYC).", "r²SCAN+rVV10 relaxation of a slab in our DFT code, 3 runs (72 to 152 atoms): 75 to 1,206 s each on 16 vCPUs (AMD EPYC, Intel Xeon).", "r²SCAN+rVV10 single point of a slab in our DFT code, 3 runs (72 to 152 atoms): 54 to 97 s each on 16 vCPUs (AMD EPYC, Intel Xeon).", "HSE06 band edges of BiOF, at listed points and over the zone, in our DFT code (6 atoms): 12 s on 16 vCPUs (AMD EPYC).", "HSE06 band edges of BiOF over the zone, without and with spin–orbit coupling, each started from r²SCAN, in our DFT code (6 atoms): 38 s on 16 vCPUs (Intel Xeon).", "HSE06 band edges of LaBO₃, at listed points and over the zone, in our DFT code (20 atoms): 20 s on 16 vCPUs (AMD EPYC)."]}